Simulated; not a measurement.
{"material": "C2/m CuNbO₃(110) on P6₃mc CdS(10-10)", "family": "junctions of semiconductors and insulators", "design": {"substrate": "CdS", "film": "CuNbO3", "fit": 1}, "method": "One abrupt interface between two stoichiometric slabs in vacuum, at 0 K, with the film strained to the substrate. Indices are on the axes of each space group's standard setting. Each crystal was relaxed beforehand in r²SCAN+rVV10 in VASP. The learned potential PET-MAD ranked its faces and endings, and with D3 chose the arrangement, and but for magnetic metals and some other magnets set the film's thinning and inner displacements and each slab's far face, which DFT holds as they are. r²SCAN+rVV10 in our DFT code (PAW, 480 eV, dipole correction) relaxed up to 6 Å on each side of the interface, and the same atoms of each slab alone, for up to three pairs of endings. The values are those of the pair with the highest work of separation less the cost of its two cuts, which is the potential's less what the bare slabs gain in DFT. Band edges are those of the unstrained bulk crystals in HSE06, plus any spin–orbit shift from r²SCAN in VASP, lined up by the atoms' potentials in each slab's middle, and followed to the interface along any field there.", "check_against_measurements": {"summary": "The valence offsets were compared with published measurements on 103 pairs, whatever face was measured, and the conduction offsets on 40, many of them derived from measured gaps. They were 0.91 and 0.93 eV off (root mean square). Half of the valence offsets were within 0.38 eV, but 19 missed by over 1 eV, and the worst by 3.9 eV. Sorted afterwards, those with a face that is said to be made neutral by a partly filled plane, or with a warning of a field, did no better than predicting no change, and those with a gap of over 6 eV were about 1.2 eV off. The work and the dipole are unchecked. About a fifth of the library was added after this comparison: most of its magnets, ordered alloys and semimetals, every crystal of over 24 atoms, and those with Pr, Nd or a noble gas.", "properties": {"valence offset": {"bar": "missed, with a mean error in a change of 0.92 eV, against a bar of 0.35 and 1.76 for predicting no change", "least_change_taken_as_resolved": "0.95 eV"}, "conduction offset": {"bar": "missed, with a mean error in a change of 0.70 eV, against a bar of 0.35 and 1.42 for predicting no change", "least_change_taken_as_resolved": "0.95 eV"}}}, "warnings": ["Nothing tests how far the two crystals would react in time, or whether this interface could be grown. Other faces, endings or oxygen contents can give very different values."], "caution": "Some of these results are doubtful; see the notes after them.", "substrate": {"formula": "CdS", "space_group": "P6_3mc", "lattice_lengths_A": [4.149, 4.149, 6.761], "face": "(10-10)", "cells_in_the_ending": 1, "outer_planes_before_relaxing": "CdS, CdS at 1.2 Å", "on_the_relaxed_bare_face": "each element's outermost atom lies at a depth of 0.0 Å for S and 0.8 Å for Cd", "hse06_gap_eV": 2.19, "r2scan_rvv10_gap_without_spin_orbit_coupling_eV": 1.59, "spin_orbit_coupling_included": true, "bare_ionisation_energy_eV": 6.74, "bare_electron_affinity_eV": 4.55}, "film": {"formula": "CuNbO3", "space_group": "C2/m", "lattice_lengths_A": [9.458, 8.445, 6.685], "face": "(110)", "cells_in_the_ending": 1, "outer_planes_before_relaxing": "O, CuO at 0.5 Å, CuNbO at 0.9 Å, NbO at 1.2 Å", "on_the_relaxed_bare_face": "each element's outermost atom lies at a depth of 0.0 Å for O, 0.4 Å for Cu and 0.8 Å for Nb", "note": "The lattice lengths are the unstrained crystal's, and the bare levels the strained film's.", "hse06_gap_eV": 2.24, "r2scan_rvv10_gap_without_spin_orbit_coupling_eV": 1.28, "spin_orbit_coupling_included": true, "bare_ionisation_energy_eV": 6.61, "bare_electron_affinity_eV": 4.37}, "fit": "2 cells of CuNbO₃(110) on 3 of CdS(10-10), with [001] along [0001], in 84.2 Å² and 232 atoms; the film is strained by +1.7% and −2.3% in the plane and +0.9% along its normal", "values": {"valence_offset_eV": -0.05, "conduction_offset_eV": -0.0, "work_of_separation_J_per_m2": 0.65, "shortest_distance_across_A": 2.29, "interface_dipole_eV": -0.18, "alignment": "between types I and II, as the two conduction edges are nearly level"}, "standard_errors": {}, "definitions": {"valence_offset_eV": "The film's valence edge less the substrate's.", "conduction_offset_eV": "The film's conduction edge less the substrate's.", "work_of_separation_J_per_m2": "The energy to part the interface into two relaxed slabs, with the film still strained.", "shortest_distance_across_A": "The shortest distance between an atom of the substrate and one of the film.", "interface_dipole_eV": "How far joining raises the film's levels against the substrate's, from where a common vacuum level puts them."}, "search": ["the learned potential PET-MAD, with D3's dispersion, relaxed 32 placings of 2 pairs of endings, and has a work of separation of 0.64 J/m² for this one", "CdS ends, before relaxing and in one cell of its face, in CdS, CdS at 1.2 Å", "CuNbO₃ ends, before relaxing and in one cell of its face, in O, CuO at 0.5 Å, CuNbO at 0.9 Å, NbO at 1.2 Å"], "other_endings": ["in the same DFT with CuNbO₃ ending in O, O at 0.9 Å, CuNbO at 1.4 Å, NbO at 1.7 Å, which ranks 0.02 J/m² behind: valence offset +0.06 eV, conduction offset +0.11 eV, dipole +0.35 eV and work of separation 0.57 J/m², with a bare ionisation energy of 7.03 eV for CuNbO₃ and O–Cd nearest across (its joined cell's furthest atom, of O, moved 0.57 Å)"], "bonding": "shortest distance across 2.29 Å (O–Cd, the film's atom first); contacts within 1.17 times their covalent radii and 0.7 Å of both atoms' shortest: O–Cd 2.4 per nm² at 2.29–2.31 Å, Nb–S 2.4 per nm² at 2.73–2.91 Å, Cu–Cd 1.2 per nm² at 2.82 Å", "structure": {"cell_A": [[0.0, 6.761, 0.0], [-12.448, 0.0, 0.0], [0.0, 0.0, 60.48]], "symbols": "Cd S Cd S Cd S Cd S Cd S Cd S Cd S Cd S Cd S Cd S Cd S Cd S Cd S Cd S Cd S Cd S Cd S Cd S Cd S Cd S Cd S Cd S Cd S Cd S Cd S Cd S Cd S Cd S Cd S Cd S Cd S Cd S Cd S Cd S Cd S Cd S O O Cu Nb O Cu Nb O O O O O O Nb Cu O Nb Cu O O O O Cu Nb O Cu Nb O O O O O O Nb Cu O Nb Cu O O O O Cu Nb O Cu Nb O O O O O O Nb Cu O Nb Cu O O O O Cu Nb O Cu Nb O O O O O O Nb Cu O Nb Cu O O O O Cu Nb O Cu Nb O O O O O O Nb Cu O Nb Cu O O O O Cu Nb O Cu Nb O O O O O O Nb Cu O Nb Cu O O O O Cu Nb O Cu Nb O O O O O O Nb Cu O Nb Cu O O O O Cu Nb O Cu Nb O O O O O O Nb Cu O Nb Cu O O", "substrate_atoms": 72, "positions_from_the_learned_potential_A": [[-6.22, 6.3, 8.04], [-6.22, 4.02, 7.29], [-8.3, 3.36, 8.53], [-8.3, 0.77, 8.68], [-4.15, 6.71, 11.1], [-4.15, 4.18, 10.99], [-6.22, 3.38, 12.22], [-6.22, 0.84, 12.22], [-6.22, 0.0, 14.62], [-6.22, 4.22, 14.62], [-8.3, 3.38, 15.81], [-8.3, 0.84, 15.81], [-4.15, 0.0, 18.21], [-4.15, 4.22, 18.21], [-6.22, 3.38, 19.41], [-6.22, 0.84, 19.41], [-6.22, 0.0, 21.8], [-6.22, 4.22, 21.8], [-8.31, 3.34, 22.93], [-8.3, 0.81, 22.99], [-4.09, 0.15, 25.51], [-4.14, 4.32, 25.38], [-6.27, 3.28, 26.13], [-6.28, 0.81, 26.6], [-2.07, 6.3, 8.04], [-2.07, 4.02, 7.29], [-4.15, 3.36, 8.53], [-4.15, 0.77, 8.68], [-12.45, 6.71, 11.1], [-12.45, 4.18, 10.99], [-2.07, 3.38, 12.22], [-2.07, 0.84, 12.22], [-2.07, 0.0, 14.62], [-2.07, 4.22, 14.62], [-4.15, 3.38, 15.81], [-4.15, 0.84, 15.81], [-0.0, 0.0, 18.21], [-0.0, 4.22, 18.21], [-2.07, 3.38, 19.41], [-2.07, 0.84, 19.41], [-2.07, 0.0, 21.8], [-2.07, 4.22, 21.8], [-4.14, 3.39, 22.99], [-4.15, 0.84, 23.04], [-0.01, 6.74, 25.41], [-12.41, 4.19, 25.34], [-2.09, 3.28, 26.32], [-1.98, 0.81, 26.71], [-10.37, 6.3, 8.04], [-10.37, 4.02, 7.29], [-12.45, 3.36, 8.53], [-12.45, 0.77, 8.68], [-8.3, 6.71, 11.1], [-8.3, 4.18, 10.99], [-10.37, 3.38, 12.22], [-10.37, 0.84, 12.22], [-10.37, 0.0, 14.62], [-10.37, 4.22, 14.62], [-12.45, 3.38, 15.81], [-12.45, 0.84, 15.81], [-8.3, 0.0, 18.21], [-8.3, 4.22, 18.21], [-10.37, 3.38, 19.41], [-10.37, 0.84, 19.41], [-10.37, 0.0, 21.8], [-10.37, 4.22, 21.8], [-12.44, 3.36, 22.96], [-12.44, 0.82, 23.01], [-8.26, 6.7, 25.37], [-8.44, 4.16, 25.31], [-10.43, 3.04, 26.38], [-10.32, 0.57, 26.62], [-7.64, 0.17, 53.19], [-10.01, 1.56, 52.78], [-8.27, 5.3, 52.74], [-8.03, 1.71, 52.31], [-6.34, 2.56, 52.62], [-10.66, 6.63, 52.64], [-10.87, 3.26, 52.03], [-8.91, 3.63, 52.34], [-11.3, 4.98, 52.36], [-8.06, 1.33, 50.51], [-10.89, 2.96, 50.16], [-7.47, 5.59, 49.15], [-10.08, 0.39, 48.83], [-8.07, 0.48, 48.74], [-8.22, 4.09, 48.5], [-6.37, 1.41, 48.42], [-10.92, 2.2, 48.42], [-10.7, 5.54, 48.12], [-8.92, 2.49, 47.96], [-11.41, 3.92, 47.55], [-8.23, 0.32, 46.72], [-10.73, 1.73, 46.32], [-8.93, 5.45, 46.15], [-8.73, 2.03, 45.84], [-7.06, 2.84, 45.84], [-11.39, 0.12, 45.74], [-11.57, 3.72, 45.52], [-9.57, 3.85, 45.44], [-5.89, 5.37, 45.07], [-8.81, 1.27, 44.14], [-11.53, 2.81, 43.77], [-8.22, 5.47, 42.84], [-10.77, 0.24, 42.48], [-8.77, 0.37, 42.4], [-8.94, 3.96, 42.17], [-7.06, 1.25, 42.07], [-11.61, 2.05, 42.08], [-11.4, 5.39, 41.78], [-9.61, 2.35, 41.6], [-5.88, 3.77, 41.2], [-8.93, 0.16, 40.36], [-11.42, 1.58, 39.97], [-9.63, 5.3, 39.79], [-9.43, 1.88, 39.48], [-7.76, 2.69, 39.49], [-5.86, 6.73, 39.39], [-6.05, 3.57, 39.17], [-10.26, 3.7, 39.09], [-6.59, 5.22, 38.72], [-9.51, 1.12, 37.79], [-6.0, 2.66, 37.42], [-8.92, 5.32, 36.49], [-11.47, 0.08, 36.12], [-9.47, 0.21, 36.04], [-9.64, 3.81, 35.81], [-7.76, 1.1, 35.72], [-6.09, 1.9, 35.73], [-5.88, 5.24, 35.42], [-10.31, 2.2, 35.24], [-6.58, 3.61, 34.84], [-9.62, 0.01, 34.01], [-5.92, 1.45, 33.62], [-10.3, 5.14, 33.47], [-10.16, 1.67, 33.05], [-8.47, 2.47, 33.08], [-6.62, 6.6, 33.09], [-6.77, 3.39, 32.8], [-10.94, 3.55, 32.78], [-7.33, 5.07, 32.48], [-10.25, 1.07, 31.28], [-6.73, 2.66, 30.98], [-9.71, 5.68, 29.35], [-6.02, 0.22, 29.65], [-10.26, 0.63, 29.34], [-10.47, 4.11, 29.02], [-8.56, 1.51, 29.03], [-6.76, 2.06, 29.23], [-6.48, 5.37, 28.89], [-11.19, 2.49, 28.72], [-6.89, 3.7, 28.3], [-1.42, 0.17, 53.19], [-3.78, 1.56, 52.78], [-2.04, 5.3, 52.74], [-1.81, 1.71, 52.31], [-0.11, 2.56, 52.62], [-4.44, 6.63, 52.64], [-4.65, 3.26, 52.03], [-2.68, 3.63, 52.34], [-5.07, 4.98, 52.36], [-1.83, 1.33, 50.51], [-4.66, 2.96, 50.16], [-1.25, 5.59, 49.15], [-3.85, 0.39, 48.83], [-1.85, 0.48, 48.74], [-2.0, 4.09, 48.5], [-0.14, 1.41, 48.42], [-4.7, 2.2, 48.42], [-4.47, 5.54, 48.12], [-2.7, 2.49, 47.96], [-5.19, 3.92, 47.55], [-2.0, 0.32, 46.72], [-4.5, 1.73, 46.32], [-2.71, 5.45, 46.15], [-2.51, 2.03, 45.84], [-0.84, 2.84, 45.84], [-5.16, 0.12, 45.74], [-5.35, 3.72, 45.52], [-3.34, 3.85, 45.44], [-12.12, 5.37, 45.07], [-2.59, 1.27, 44.14], [-5.3, 2.81, 43.77], [-1.99, 5.47, 42.84], [-4.55, 0.24, 42.48], [-2.55, 0.37, 42.4], [-2.72, 3.96, 42.17], [-0.84, 1.25, 42.07], [-5.39, 2.05, 42.08], [-5.18, 5.39, 41.78], [-3.39, 2.35, 41.6], [-12.11, 3.77, 41.2], [-2.7, 0.16, 40.36], [-5.2, 1.58, 39.97], [-3.41, 5.3, 39.79], [-3.21, 1.88, 39.48], [-1.53, 2.69, 39.49], [-12.09, 6.73, 39.39], [-12.27, 3.57, 39.17], [-4.04, 3.7, 39.09], [-0.37, 5.22, 38.72], [-3.29, 1.12, 37.79], [-12.22, 2.66, 37.42], [-2.69, 5.32, 36.49], [-5.25, 0.08, 36.12], [-3.24, 0.21, 36.04], [-3.42, 3.81, 35.81], [-1.54, 1.1, 35.72], [-12.31, 1.9, 35.73], [-12.1, 5.24, 35.42], [-4.09, 2.2, 35.24], [-0.36, 3.61, 34.84], [-3.4, 0.01, 34.01], [-12.12, 1.43, 33.58], [-4.09, 5.14, 33.44], [-3.88, 1.77, 33.18], [-2.18, 2.47, 32.99], [-0.42, 6.61, 33.07], [-0.5, 3.49, 32.84], [-4.73, 3.54, 32.73], [-1.2, 5.11, 32.45], [-4.15, 0.74, 31.62], [-0.32, 2.78, 31.03], [-3.56, 5.66, 29.13], [-12.23, 0.31, 29.23], [-4.01, 0.54, 29.74], [-4.06, 3.93, 28.9], [-2.27, 1.33, 29.78], [-0.66, 2.22, 29.33], [-0.61, 5.46, 28.79], [-4.68, 2.2, 28.88], [-1.3, 3.75, 28.46]], "relaxed_positions_A": [[-6.22, 6.3, 8.04], [-6.22, 4.02, 7.29], [-8.3, 3.36, 8.53], [-8.3, 0.77, 8.68], [-4.15, 6.71, 11.1], [-4.15, 4.18, 10.99], [-6.22, 3.38, 12.22], [-6.22, 0.84, 12.22], [-6.22, 0.0, 14.62], [-6.22, 4.22, 14.62], [-8.3, 3.38, 15.81], [-8.3, 0.84, 15.81], [-4.15, 0.0, 18.21], [-4.15, 4.22, 18.21], [-6.22, 3.38, 19.41], [-6.22, 0.84, 19.41], [-6.22, 0.0, 21.8], [-6.22, 4.22, 21.8], [-8.31, 3.34, 22.93], [-8.3, 0.82, 22.98], [-4.1, 0.17, 25.53], [-4.14, 4.35, 25.36], [-6.26, 3.34, 26.14], [-6.28, 0.87, 26.6], [-2.07, 6.3, 8.04], [-2.07, 4.02, 7.29], [-4.15, 3.36, 8.53], [-4.15, 0.77, 8.68], [-12.45, 6.71, 11.1], [-12.45, 4.18, 10.99], [-2.07, 3.38, 12.22], [-2.07, 0.84, 12.22], [-2.07, 0.0, 14.62], [-2.07, 4.22, 14.62], [-4.15, 3.38, 15.81], [-4.15, 0.84, 15.81], [0.0, 0.0, 18.21], [0.0, 4.22, 18.21], [-2.07, 3.38, 19.41], [-2.07, 0.84, 19.41], [-2.07, 0.0, 21.8], [-2.07, 4.22, 21.8], [-4.14, 3.38, 22.98], [-4.15, 0.84, 23.04], [-0.03, 6.74, 25.42], [-12.41, 4.2, 25.35], [-2.1, 3.32, 26.36], [-1.99, 0.85, 26.73], [-10.37, 6.3, 8.04], [-10.37, 4.02, 7.29], [-12.45, 3.36, 8.53], [-12.45, 0.77, 8.68], [-8.3, 6.71, 11.1], [-8.3, 4.18, 10.99], [-10.37, 3.38, 12.22], [-10.37, 0.84, 12.22], [-10.37, 0.0, 14.62], [-10.37, 4.22, 14.62], [-12.45, 3.38, 15.81], [-12.45, 0.84, 15.81], [-8.3, 0.0, 18.21], [-8.3, 4.22, 18.21], [-10.37, 3.38, 19.41], [-10.37, 0.84, 19.41], [-10.37, 0.0, 21.8], [-10.37, 4.22, 21.8], [-12.44, 3.35, 22.96], [-12.44, 0.82, 23.01], [-8.27, 6.73, 25.38], [-8.44, 4.2, 25.3], [-10.42, 3.09, 26.42], [-10.34, 0.6, 26.63], [-7.65, 0.15, 53.21], [-10.02, 1.54, 52.79], [-8.28, 5.28, 52.76], [-8.05, 1.69, 52.33], [-6.35, 2.55, 52.63], [-10.67, 6.61, 52.65], [-10.89, 3.24, 52.04], [-8.92, 3.61, 52.35], [-11.31, 4.96, 52.38], [-8.07, 1.31, 50.52], [-10.9, 2.94, 50.17], [-7.48, 5.57, 49.17], [-10.09, 0.37, 48.84], [-8.09, 0.46, 48.76], [-8.23, 4.07, 48.51], [-6.38, 1.39, 48.44], [-10.94, 2.18, 48.43], [-10.71, 5.52, 48.14], [-8.94, 2.47, 47.98], [-11.42, 3.9, 47.57], [-8.24, 0.3, 46.73], [-10.74, 1.71, 46.33], [-8.95, 5.43, 46.16], [-8.75, 2.01, 45.85], [-7.07, 2.82, 45.85], [-11.4, 0.1, 45.76], [-11.59, 3.7, 45.53], [-9.58, 3.83, 45.46], [-5.91, 5.35, 45.09], [-8.83, 1.25, 44.16], [-11.54, 2.79, 43.79], [-8.23, 5.46, 42.85], [-10.79, 0.22, 42.49], [-8.78, 0.35, 42.41], [-8.96, 3.95, 42.18], [-7.08, 1.23, 42.09], [-11.63, 2.03, 42.1], [-11.42, 5.37, 41.79], [-9.63, 2.34, 41.61], [-5.9, 3.75, 41.21], [-8.94, 0.15, 40.38], [-11.44, 1.56, 39.98], [-9.65, 5.28, 39.81], [-9.44, 1.86, 39.49], [-7.77, 2.67, 39.5], [-5.88, 6.71, 39.4], [-6.06, 3.55, 39.18], [-10.28, 3.68, 39.1], [-6.61, 5.2, 38.73], [-9.52, 1.1, 37.8], [-6.01, 2.64, 37.43], [-8.93, 5.3, 36.5], [-11.49, 0.06, 36.14], [-9.48, 0.19, 36.06], [-9.66, 3.79, 35.83], [-7.78, 1.08, 35.73], [-6.1, 1.88, 35.74], [-5.89, 5.22, 35.44], [-10.33, 2.18, 35.26], [-6.6, 3.6, 34.86], [-9.64, -0.01, 34.02], [-5.94, 1.42, 33.64], [-10.33, 5.13, 33.5], [-10.18, 1.66, 33.07], [-8.48, 2.46, 33.12], [-6.61, 6.56, 33.1], [-6.79, 3.33, 32.81], [-10.95, 3.53, 32.81], [-7.3, 5.03, 32.49], [-10.25, 1.06, 31.29], [-6.73, 2.61, 31.0], [-9.77, 5.67, 29.38], [-6.01, 0.19, 29.64], [-10.24, 0.64, 29.35], [-10.46, 4.07, 29.07], [-8.53, 1.45, 29.01], [-6.74, 2.04, 29.22], [-6.48, 5.32, 28.95], [-11.17, 2.46, 28.78], [-6.9, 3.67, 28.32], [-1.43, 0.15, 53.21], [-3.8, 1.54, 52.79], [-2.06, 5.28, 52.76], [-1.82, 1.69, 52.33], [-0.13, 2.55, 52.63], [-4.45, 6.61, 52.65], [-4.66, 3.24, 52.04], [-2.7, 3.61, 52.35], [-5.09, 4.96, 52.38], [-1.85, 1.31, 50.52], [-4.68, 2.94, 50.17], [-1.26, 5.57, 49.17], [-3.87, 0.37, 48.84], [-1.86, 0.46, 48.76], [-2.01, 4.07, 48.51], [-0.16, 1.39, 48.44], [-4.71, 2.18, 48.43], [-4.49, 5.52, 48.14], [-2.71, 2.47, 47.98], [-5.2, 3.9, 47.57], [-2.02, 0.3, 46.73], [-4.52, 1.71, 46.33], [-2.72, 5.43, 46.16], [-2.52, 2.01, 45.85], [-0.85, 2.82, 45.85], [-5.18, 0.1, 45.76], [-5.36, 3.7, 45.53], [-3.36, 3.83, 45.46], [-12.13, 5.35, 45.09], [-2.6, 1.25, 44.16], [-5.32, 2.79, 43.79], [-2.01, 5.46, 42.85], [-4.56, 0.22, 42.49], [-2.56, 0.35, 42.41], [-2.73, 3.95, 42.18], [-0.85, 1.23, 42.09], [-5.4, 2.03, 42.1], [-5.19, 5.37, 41.79], [-3.4, 2.34, 41.61], [-12.12, 3.75, 41.21], [-2.72, 0.15, 40.38], [-5.22, 1.56, 39.98], [-3.42, 5.28, 39.81], [-3.22, 1.86, 39.49], [-1.55, 2.67, 39.5], [-12.1, 6.71, 39.4], [-12.28, 3.55, 39.18], [-4.06, 3.68, 39.1], [-0.38, 5.2, 38.73], [-3.3, 1.1, 37.8], [-12.24, 2.64, 37.43], [-2.71, 5.3, 36.5], [-5.26, 0.06, 36.14], [-3.26, 0.19, 36.06], [-3.43, 3.79, 35.83], [-1.55, 1.08, 35.73], [-12.32, 1.88, 35.74], [-12.11, 5.22, 35.44], [-4.1, 2.18, 35.26], [-0.37, 3.6, 34.86], [-3.41, -0.01, 34.02], [-12.13, 1.4, 33.6], [-4.13, 5.12, 33.47], [-3.9, 1.75, 33.19], [-2.18, 2.45, 33.03], [-0.41, 6.57, 33.08], [-0.51, 3.48, 32.85], [-4.73, 3.51, 32.76], [-1.2, 5.09, 32.45], [-4.17, 0.71, 31.64], [-0.32, 2.74, 31.06], [-3.54, 5.62, 29.15], [-12.24, 0.29, 29.23], [-4.01, 0.5, 29.76], [-4.04, 3.9, 28.98], [-2.28, 1.33, 29.81], [-0.66, 2.17, 29.35], [-0.56, 5.41, 28.84], [-4.67, 2.18, 28.9], [-1.25, 3.72, 28.47]], "largest_force_eV_per_A": 0.072}, "notes_on_the_results": {"warnings": ["Alone, the slab of CuNbO₃ has states deep in its gap, as a face that isn't fully reconstructed does. Its bare levels, the dipole and the work may therefore be far from a real surface's, and so may the line-up where the crystals hardly bond."]}, "run_times": ["structure search with the learned potential PET-MAD and D3 (232 atoms): 685 s on 16 vCPUs (AMD EPYC).", "r²SCAN+rVV10 potentials and edges of a bulk crystal in our DFT code, 2 runs (4 to 20 atoms): 5 to 20 s each on 16 vCPUs (Intel Xeon).", "HSE06 band edges of a bulk crystal in our DFT code (4 atoms): 23 s on 16 vCPUs (Intel Xeon).", "HSE06 band edges of a bulk crystal in our DFT code (20 atoms): 8 s on 60 vCPUs (AMD EPYC).", "r²SCAN+rVV10 relaxation of a slab in our DFT code, 5 runs (72 to 232 atoms): 48 to 1,623 s each on 16 vCPUs (AMD EPYC, Intel Xeon).", "r²SCAN+rVV10 single point of a slab in our DFT code, 5 runs (72 to 232 atoms): 43 to 540 s each on 16 vCPUs (AMD EPYC, Intel Xeon)."]}